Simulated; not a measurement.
{"film": "amorphous In–Ga–Zn oxide (In:Ga:Zn = 4:1:1)", "defect": "one added O", "series": "Added O atoms in amorphous In–Ga–Zn oxide (In:Ga:Zn = 4:1:1), from site to site", "method": "Plane-wave PAW DFT in our DFT code, at the one k-point (¼, ¼, ¼) and at the film's own fixed lattice. r²SCAN found the structures, with the middle of a smooth cutoff at 330 eV in the searches and then at 540 eV. HSE06, DD-PBE0 and HISS are single points at those structures, at 510 eV. DD-PBE0 has 1/ε∞ = 0.257 of exact exchange, by the film's calculated ε∞, and HISS is a double range-separated hybrid. An even number of electrons was relaxed without spin, and then tested for a lower magnetic state in r²SCAN, but in the hybrids only at a peroxide's saddles with a narrow gap. \"HSE06, relaxed\" is no single point, but has each structure converged again in HSE06. At each charge DFT relaxed starting structures about the site. Where a first round of those gave a form of the wanted sort, with an even number of electrons, a learned potential proposed more. The lowest form of that sort was taken, which needn't be the lowest in the cell. Where hops were searched, it then settled, step by step, into any lower minimum that it reaches with its charge kept, either over less than 0.2 eV or, if that minimum is no hop away, by a way no higher than its lowest hop. The film wasn't annealed about it. At −2 the added O is an oxide ion like the rest, and is taken to be the one that is left over when all O are matched to the perfect film's sites by the least movement. At 0 two O are bonded, as a peroxide. The first starts lay within about 3.5 Å of the chosen O, and were followed wherever they relaxed to. The charge −1, which has one hole within 4.2 Å of the added O, was searched from their forms. A single hole counts as trapped if two atoms have at least 0.45 of its spin in r²SCAN, by Hirshfeld's moments. r²SCAN tends to spread a hole, and to distort the film too little about it. It may find none where a hybrid would, and the hybrids' single points may bind one too weakly. That, or a missed form, would make the correlation energy U too low. So a hole was also relaxed in HSE06 directly, with the metals pushed back from one O near the defect, and the spin set there. It began from r²SCAN's lowest minimum, or from the form with no hole, and r²SCAN's starts may include its result. In \"HSE06, relaxed\", levels and comparisons between sites take the lower of the two forms, unless that hole went over 4.2 Å away. Where it's over 0.1 eV the lower, those comparisons leave out the other methods' values that involve this charge, as a film's means always do. They leave out those values in every method where HSE06's hole didn't stay at the defect, and r²SCAN's lies over 0.2 eV above one that spread or went elsewhere. A hop moves the defect by over 1.5 Å, or changes which anions are bonded to each other. It keeps its charge all the way, and in r²SCAN has a barrier back of at least 0.15 eV. Ways on which the charge leaves for a band weren't aimed at, and don't count. An oxide ion often moves by pushing on the next, so any O within 3 Å of it may make that move. But where the spare's own place moves no more than 1.5 Å, it's called a rearrangement, and isn't ranked among the ion's hops. A peroxide's paths were searched without spin, so a lower one on which its two holes part would be missed. A hop's barrier is r²SCAN's highest saddle over the start, with no zero-point energy or correction for images. Where it has several, those within 0.1 eV of that one were tested too, and some lower ones, as where its prefactor is large. So was every saddle at which a peroxide's bond is over 1.6 Å long, or shared with a third O, as the hybrids raise those. Its rate adds the waiting time over any of them that lengthens the wait by a quarter or more in some method. An untested one may still be the slowest. A rate is along that one way, and counts no time in any minimum but the start. A hop's end may fall further. A single hop may be undone, so these aren't the activation energies of diffusion. Climbing-image nudged elastic bands (NEBs) ran towards the likeliest neighbouring minima. A saddle was sought at each hump, and any that converged was relaxed down both sides, until saddles, or NEBs with no hump, joined the two ends, or a few rounds had run. The lowest hops found are given, with each sort of end in turn. Rates are from harmonic transition-state theory with quantum modes and no thermal expansion, times Skodje and Truhlar's tunnelling factor for a parabolic barrier. A prefactor is one saddle's rate divided by exp(−barrier/kT), so it includes the zero-point energy, which the barrier leaves out. Every method's rate has r²SCAN's prefactor, in which any other mode within 15 cm⁻¹ of zero counts as 15. The modes are the whole cell's, at the lower cutoff. Structures and charges are r²SCAN's. A way that was still unjoined after a few rounds of NEBs was dropped, unless those put it under every joined hop, in which case more were run. In, Ga and Zn count as bonded to O, F or N within 2.65, 2.35 and 2.5 Å, and to Cl within 0.35 more. Two anions are bonded within 2.1 Å, or 2.3 with Cl. A metal's count of O leaves out an added O₂. Its bond to O is broken or made if it passes that length by 0.15 Å on both sides.", "film's_making": "The film is modelled by 7 cubic, periodic and stoichiometric cells of 174 atoms, with no surface and no hydrogen of their own. A learned potential cooled each from a melt, at 10 K/ps from 1,900 to 700 K, at no pressure. 1 more of this film's cells was dropped for beginning to crystallise. r²SCAN relaxed the cells to zero pressure, though a cube keeps a shear stress of about 1 GPa, and aged them: it put a vacancy (neutral, and +2) or a proton at each O, or a hydride beside each metal atom, relaxed, undid that and relaxed again, and kept any form that was over 0.04 eV lower with no O–O or metal–metal bond. A wider search can still find lower ones. A sputtered or ALD film isn't made so, and its structure may differ.", "known_errors": "At 14 sites of seven such defects in two compositions, r²SCAN's search was repeated with about twice the starts and paths. Two, of F and Cl in an O's place, found lower starts and hadn't ended. Of the others' 14 lowest barriers, eight stayed within 0.05 eV, and six fell, by 3 to 23%, so a lower hop is often missed. Converged again in cells four times as large, in r²SCAN at the lower cutoff, 13 barriers moved by 0.06 eV (root mean square; 4% of their mean), and one of them by about 20%. Another, which moves 26 atoms, didn't converge there. At the same structures, 94 r²SCAN barriers, none of them O₂'s, differed in VASP by 0.05 eV (root mean square; 4% of their mean), and the oxide ion's by 9%. Against the RPA at the same structures, 131 barriers of F, Cl, N₂ and the oxide ion differed by 8% in r²SCAN, 4% in HSE06, 5% in DD-PBE0 and 14% in HISS (root mean squares, over their mean of 1.3 eV). But 31 of a peroxide were on average 5% under the RPA's in r²SCAN, and 28% over it in HSE06, 33% in DD-PBE0 and 55% in HISS. These defects' prefactors weren't tested, and nor was the harmonic approximation.", "lab_check": "We know of no measured barrier or rate that is surely this defect's, so these values are unchecked.", "cell": {"atoms": "In48 Ga12 Zn12 O102", "side_Å": 13.05, "film's_density_g/cm³": 6.37}, "site": "cell 4, site 133, an O that was chosen at random, apart from its cell's others", "charges": [{"charge": "−2", "start": {"it_is": "an oxide ion", "its_anions": [{"atom": "O", "its_metals_(and_how_many_O_each_has)": "Ga at 1.91 Å (5 O), In at 2.10 Å (6 O), In at 2.20 Å (6 O)", "Bader_charge_e": -1.32}]}, "other_charges'_lowest_forms,_with_electrons_at_the_conduction_edge": {"0": {"away_Å": 7.2, "over_this_start,_with_that_move_but_no_barrier_eV": {"r²SCAN": 0.9, "HSE06": 1.28, "DD-PBE0": 1.95, "HISS": 2.34, "HSE06, relaxed": 1.36}}, "−1": {"away_Å": 6.9, "over_this_start,_with_that_move_but_no_barrier_eV": {"r²SCAN": 0.73, "HSE06": 1.16, "DD-PBE0": 1.5, "HISS": 1.8, "HSE06, relaxed": 1.21}}}, "search": "43 relaxations at neighbouring places, 39 NEBs and 40 saddles, some of which may be the same", "hops": [{"hop": "the spare oxide ion moves on", "the_spare's_place_moves,_whichever_O_takes_it,_by_Å": 6.73, "saddles_on_the_way": 1, "film's_change": {"furthest_move": "O by 2.47 Å", "move_over_0.5_Å": "10 O and 2 In", "bonds_broken": "9 In–O and 2 Ga–O", "bonds_made": "9 In–O and 1 Zn–O"}, "saddle": {"its_unstable_mode_moves_most": "O", "moving_O's_metals": "In at 2.10 Å (7 O), In at 2.13 Å (6 O), In at 2.16 Å (6 O)", "atoms_within_3.5_Å_of_the_moving_O_xyz": "O 0.00 0.00 0.00; In -0.75 1.14 -1.60; In 0.74 1.18 1.61; In 0.43 -1.97 0.75; O 1.06 2.35 -0.29; In 2.58 0.54 -0.73; O 0.77 -0.74 2.58; O 2.30 -1.64 -0.13; In -2.56 0.94 0.89; O -2.78 0.12 -0.99; O -0.75 -2.78 -0.85; O -1.32 0.99 2.54; Zn -2.20 -1.63 -1.68; O -1.77 2.69 -0.29; O -1.36 -2.34 1.80; O -1.02 -0.42 -3.06; O 2.16 -0.41 -2.57", "imaginary_wavenumber_cm⁻¹": 91}, "end": {"it_is": "an oxide ion", "its_anions": [{"atom": "O", "its_metals_(and_how_many_O_each_has)": "Zn at 2.04 Å (5 O), In at 2.18 Å (6 O), In at 2.22 Å (6 O), In at 2.26 Å (5 O)", "Bader_charge_e": -1.3}]}, "end_over_the_start_eV": {"r²SCAN": 0.43, "HSE06": 0.55, "DD-PBE0": 0.55, "HISS": 0.69, "HSE06, relaxed": 0.55}, "barrier_eV": {"r²SCAN": 0.91, "HSE06": 0.91, "DD-PBE0": 0.91, "HISS": 0.95, "HSE06, relaxed": 0.89}, "barrier's_range_across_methods": {"eV": 0.06, "percent_of_their_mean": 6}, "zero-point_change_eV": 0.0, "rates": {"100 °C": {"prefactor_THz": 1.9, "log10_of_the_rate_per_second": {"r²SCAN": 0.0, "HSE06": 0.1, "DD-PBE0": 0.0, "HISS": -0.5, "HSE06, relaxed": 0.3}, "range_in_decades": 0.8}, "250 °C": {"prefactor_THz": 2.0, "log10_of_the_rate_per_second": {"r²SCAN": 3.5, "HSE06": 3.6, "DD-PBE0": 3.6, "HISS": 3.2, "HSE06, relaxed": 3.7}, "range_in_decades": 0.6}, "400 °C": {"prefactor_THz": 2.0, "log10_of_the_rate_per_second": {"r²SCAN": 5.5, "HSE06": 5.5, "DD-PBE0": 5.5, "HISS": 5.2, "HSE06, relaxed": 5.6}, "range_in_decades": 0.4}}}, {"hop": "the spare oxide ion moves on", "the_spare's_place_moves,_whichever_O_takes_it,_by_Å": 7.79, "saddles_on_the_way": 3, "film's_change": {"furthest_move": "O by 2.25 Å", "move_over_0.5_Å": "12 O, 4 Zn, 4 In and 1 Ga", "bonds_broken": "11 In–O, 2 Ga–O and 2 Zn–O", "bonds_made": "9 In–O and 3 Zn–O"}, "saddle": {"its_unstable_mode_moves_most": "O", "moving_O's_metals": "Zn at 2.04 Å (4 O), In at 2.06 Å (6 O), In at 2.55 Å (6 O)", "atoms_within_3.5_Å_of_the_moving_O_xyz": "O 0.00 0.00 0.00; Zn -0.35 1.90 0.66; In 1.26 -0.06 1.63; In 1.39 -1.73 -1.26; In -2.07 -0.51 1.64; O 1.67 -2.07 0.86; O -2.23 1.54 1.02; O -1.46 0.94 -2.32; O -0.42 -1.37 2.63; O 2.37 1.68 0.83; O -0.48 -2.18 -2.15; O 0.34 1.66 2.61; In -2.93 1.00 -0.85; O -3.17 -0.99 -0.14; O 1.80 1.51 -2.59", "imaginary_wavenumber_cm⁻¹": 116}, "end": {"it_is": "an oxide ion", "its_anions": [{"atom": "O", "its_metals_(and_how_many_O_each_has)": "In at 2.21 Å (6 O), In at 2.24 Å (6 O), In at 2.30 Å (6 O)", "Bader_charge_e": -1.31}]}, "end_over_the_start_eV": {"r²SCAN": 0.59, "HSE06": 0.71, "DD-PBE0": 0.72, "HISS": 0.85, "HSE06, relaxed": 0.72}, "barrier_eV": {"r²SCAN": 1.28, "HSE06": 1.38, "DD-PBE0": 1.39, "HISS": 1.54, "HSE06, relaxed": 1.42}, "barrier's_range_across_methods": {"eV": 0.27, "percent_of_their_mean": 19}, "zero-point_change_eV": -0.04, "rates": {"100 °C": {"prefactor_THz": 8.1, "log10_of_the_rate_per_second": {"r²SCAN": -4.3, "HSE06": -5.8, "DD-PBE0": -5.9, "HISS": -8.0, "HSE06, relaxed": -6.2}, "range_in_decades": 3.6}, "250 °C": {"prefactor_THz": 7.1, "log10_of_the_rate_per_second": {"r²SCAN": 0.6, "HSE06": -0.5, "DD-PBE0": -0.5, "HISS": -2.0, "HSE06, relaxed": -0.8}, "range_in_decades": 2.6}, "400 °C": {"prefactor_THz": 6.7, "log10_of_the_rate_per_second": {"r²SCAN": 3.3, "HSE06": 2.5, "DD-PBE0": 2.4, "HISS": 1.3, "HSE06, relaxed": 2.2}, "range_in_decades": 2.0}}, "notes": ["Much of the cell rearranges on the way, so its barrier and prefactor may depend strongly on the cell's size."]}], "barriers_of_the_other_hops_that_were_found,_in_r²SCAN_at_the_lower_cutoff_eV": [1.34, 1.37, 1.47, 1.48, 1.7, 2.51], "notes": ["While its hops were searched, it settled 0.18 eV under the first search's lowest form, in r²SCAN, and they start from there.", "In r²SCAN, another charge's lowest form lies under the top of every hop that was found, so it may sooner change its charge. Doing so in place may take more."]}, {"charge": "0", "start": {"it_is": "a peroxide ion", "bonds": ["O–O at 1.495 Å"], "its_anions": [{"atom": "O", "its_metals_(and_how_many_O_each_has)": "In at 2.32 Å (6 O), In at 2.35 Å (6 O), Zn at 2.49 Å (5 O)", "Bader_charge_e": -0.7}, {"atom": "O", "its_metals_(and_how_many_O_each_has)": "In at 2.24 Å (6 O), In at 2.27 Å (6 O), In at 2.62 Å (6 O)", "Bader_charge_e": -0.74}]}, "other_charges'_lowest_forms,_with_electrons_at_the_conduction_edge": {"−1": {"away_Å": 1.0, "over_this_start,_with_that_move_but_no_barrier_eV": {"r²SCAN": -0.18, "HSE06": -0.12, "DD-PBE0": -0.45, "HISS": -0.54, "HSE06, relaxed": -0.15}}, "−2": {"away_Å": 7.2, "over_this_start,_with_that_move_but_no_barrier_eV": {"r²SCAN": -0.9, "HSE06": -1.28, "DD-PBE0": -1.95, "HISS": -2.34, "HSE06, relaxed": -1.36}}}, "search": "36 relaxations at neighbouring places, 15 NEBs and 16 saddles, some of which may be the same", "hops": [{"hop": "the O–O bond passes to another pair of O", "saddles_on_the_way": 1, "film's_change": {"furthest_move": "O by 1.02 Å", "move_over_0.5_Å": "3 O and 1 Zn", "bonds_broken": "1 In–O and 1 Zn–O", "bonds_made": "1 In–O and 2 Zn–O"}, "saddle": {"its_unstable_mode_moves_most": "O", "bonds": ["O–O at 1.909 Å", "O–O at 2.030 Å"], "its_anions": [{"atom": "O", "its_metals_(and_how_many_O_each_has)": "In at 2.24 Å (6 O), Zn at 2.33 Å (5 O), In at 2.34 Å (6 O)", "Bader_charge_e": -0.7}, {"atom": "O", "its_metals_(and_how_many_O_each_has)": "Zn at 1.94 Å (5 O), In at 2.13 Å (6 O), In at 2.30 Å (6 O)", "Bader_charge_e": -0.99}, {"atom": "O", "its_metals_(and_how_many_O_each_has)": "In at 2.10 Å (6 O), In at 2.11 Å (6 O), Zn at 2.21 Å (4 O)", "Bader_charge_e": -1.07}], "moving_O's_metals": "In at 2.24 Å (6 O), Zn at 2.33 Å (5 O), In at 2.34 Å (6 O)", "atoms_within_3.5_Å_of_the_moving_O_xyz": "O 0.00 0.00 0.00; O 0.95 1.66 -0.05; O -1.13 -1.33 -1.04; In -0.97 1.53 -1.31; Zn 2.28 0.29 -0.42; In -1.22 0.48 1.94; O -1.95 1.85 0.46; In 0.43 -1.32 -2.45; O 0.32 0.80 -2.76; O 2.55 -0.82 1.29; O -2.62 -0.90 1.18; O 2.36 -1.38 -1.50; Zn -3.07 -0.35 -0.64; In 1.00 -2.05 2.22; O 0.04 1.96 2.83; O -0.08 -0.75 3.41; In -2.13 -2.77 0.12", "imaginary_wavenumber_cm⁻¹": 318}, "end": {"it_is": "a peroxide ion", "bonds": ["O–O at 1.524 Å"], "its_anions": [{"atom": "O", "its_metals_(and_how_many_O_each_has)": "In at 2.25 Å (6 O), Zn at 2.26 Å (5 O), In at 2.34 Å (6 O)", "Bader_charge_e": -0.71}, {"atom": "O", "its_metals_(and_how_many_O_each_has)": "Zn at 2.00 Å (5 O), In at 2.18 Å (6 O), In at 2.45 Å (6 O)", "Bader_charge_e": -0.76}]}, "end_over_the_start_eV": {"r²SCAN": 0.6, "HSE06": 0.59, "DD-PBE0": 0.59, "HISS": 0.54}, "barrier_eV": {"r²SCAN": 1.08, "HSE06": 1.47, "DD-PBE0": 1.5, "HISS": 1.77, "HSE06, relaxed": 1.48}, "barrier's_range_across_methods": {"eV": 0.69, "percent_of_their_mean": 47}, "zero-point_change_eV": -0.02, "rates": {"100 °C": {"prefactor_THz": 3.7, "log10_of_the_rate_per_second": {"r²SCAN": -2.0, "HSE06": -7.3, "DD-PBE0": -7.7, "HISS": -11.3, "HSE06, relaxed": -7.4}, "range_in_decades": 9.3}, "250 °C": {"prefactor_THz": 3.3, "log10_of_the_rate_per_second": {"r²SCAN": 2.2, "HSE06": -1.7, "DD-PBE0": -1.9, "HISS": -4.5, "HSE06, relaxed": -1.7}, "range_in_decades": 6.6}, "400 °C": {"prefactor_THz": 3.2, "log10_of_the_rate_per_second": {"r²SCAN": 4.4, "HSE06": 1.5, "DD-PBE0": 1.3, "HISS": -0.7, "HSE06, relaxed": 1.4}, "range_in_decades": 5.2}}, "notes": ["At the end, relaxing in HSE06 led to another structure, with a move of 0.7 Å, so that has no value."]}], "barriers_of_the_other_hops_that_were_found,_in_r²SCAN_at_the_lower_cutoff_eV": [1.41, 1.43, 1.59, 1.91, 1.99, 2.2, 2.95], "notes": ["r²SCAN's search also met a minimum 0.18 eV under the start, with the defect 4.0 Å away and 7 of the atoms moved by over 0.5 Å.", "In r²SCAN, HSE06, DD-PBE0, HISS and relaxed HSE06, another charge's lowest form lies under the top of every hop that was found, so it may sooner change its charge in a film that has free electrons. Doing so in place may take more."]}], "note_on_the_runs": "A run of rough relaxations has up to four, with the time of all and the steps of the longest.", "run_times": ["rough r²SCAN relaxations of a search, in our DFT code, 21 runs (175 atoms): 333 to 2,068 s each on 4 vCPUs (AMD EPYC, Intel Xeon).", "rough r²SCAN bands, with their saddles and descents, in our DFT code, 54 runs (175 atoms): 167 to 6,386 s each on 4 vCPUs (AMD EPYC, Intel Xeon).", "r²SCAN saddle search and single point, in our DFT code, 3 runs (175 atoms): 313 to 954 s each on 8 vCPUs (AMD EPYC, Intel Xeon).", "single points in HSE06, DD-PBE0, HISS, with the search for lower states, in our DFT code, 6 runs (175 atoms): 40 to 79 s each on one H100.", "HSE06 saddle search and single point, in our DFT code, 3 runs (175 atoms): 32 to 34 s each on one H100.", "r²SCAN relaxation and single point, in our DFT code, 3 runs (175 atoms): 285 to 499 s each on 8 vCPUs (AMD EPYC, Intel Xeon).", "HSE06 relaxation and single point, in our DFT code, 3 runs (175 atoms): 23 to 72 s each on one H100.", "the whole cell's rough r²SCAN force constants, by finite differences, in our DFT code, 5 runs (175 atoms): 220 to 254 s each on one H100."]}